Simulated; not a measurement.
{"formula": "Fr3K(TeO3)2", "space_group": "P-3m1", "property": "band gap", "method": {"name": "HSE06, without phonons or spin–orbit coupling, but for the values that name the coupling", "program": "dft", "known_error": "In our tests on crystals other than halides to which it gave 4 to 6 eV, HSE06 missed 14 measured band gaps by 0.4 eV on average, nearly always too narrow, and 28 edges of absorption by as much, either way."}, "notes": ["The change that spin–orbit coupling makes to the gap is from HSE06 made self-consistent with it.", "The remaining notes are on the crystal's structure and ground state.", "Nearly all the compounds of Fr from which the hull is built are copies of like elements' compounds, so a missing competing phase is likelier than usual."], "values": {"band_gap_eV": 4.55, "gap_type": "indirect", "valence_top_at": "L", "conduction_bottom_at": "K", "least_direct_gap_eV": 4.66, "least_direct_gap_at": "H", "band_gap_with_spin_orbit_eV": 4.51, "least_direct_gap_with_spin_orbit_eV": 4.62}, "structure": {"cell": {"a": 6.596, "c": 7.984}, "sites": [["Fr", "1a", 0, 0, 0], ["Fr", "2d", "1/3", "2/3", 0.3522], ["K", "1b", 0, 0, 0.5], ["Te", "2d", "1/3", "2/3", 0.817], ["O", "6i", 0.1882, 0.8118, 0.7121]], "relaxed_in": "r²SCAN+rVV10", "starting_structure": "a guess, made by putting other elements into another crystal's structure, with its cell estimated from like compounds, by learned potentials and a fit to DFT's volumes"}, "ground_state": {"method": "r²SCAN+rVV10", "program": "dft", "energy_above_hull_meV_per_atom": 0, "band_gap_eV": 3.69, "band_gap_with_spin_orbit_eV": 3.66, "magnetic_order": "none"}, "run_times": {"this_property": ["HSE06 single point with band energies, 2 runs (12 atoms, 18 k-points): 12 s (bands at 2 k-points) and 22 s (bands at 5 k-points) on 16 vCPUs (AMD EPYC).", "HSE06+SOC single point with band energies (12 atoms, 18 k-points, bands at 2 k-points): 12 min on 32 vCPUs (Intel Xeon).", "Together these used 6.5 vCPU-hours."]}}